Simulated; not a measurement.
{"formula": "Fr3PdF5", "space_group": "P4/mbm", "property": "orbital make-up of the electronic states", "method": {"name": "r²SCAN, with Löwdin's projections of the states", "program": "our DFT code", "known_error": "In our tests on 61 crystals, our DFT code and VASP agreed within 0.05 eV on a centre and 1 point on a share nine times in ten, but another choice of orbitals often changes a share by 10 to 60% of itself, and typically moves a centre by 0.1 eV, or by 0.3 for an early metal's d and 0.7 for a metal's p."}, "notes": ["Our DFT code projects the states on free atoms' orbitals, made orthogonal by Löwdin's method, and our own script averages over energy, so counts and shares are approximate.", "A shell's centre is the mean energy of the middle 80% of its filled states, over all its element's atoms, and its marks are the means around their 10% and 90% points. Its count includes its share of the bonds, so a formally empty shell has one too.", "What a shell has below the lowest energy that is counted, as in the 2s bands of N, O and F, is left out, so its count can be short.", "Energies are from the valence-band top, and states are counted down to −12 eV. A shell may have gaps between its marks, so its centre is a mean and needn't be a level. Weight in a distant band can pull a mark far out, and the centre too.", "The shares of the highest filled and the lowest empty state are means over any states that are degenerate with them. Those within 0.3 eV can differ, since a flatter band nearby can outweigh that state.", "The rest of the states lies in shells that aren't named, such as most elements' outer s, or in no orbital, as between the atoms. Most metals' empty p shells aren't projected on, so their neighbours' counts and shares take in part of that weight.", "The values leave out spin–orbit coupling.", "The remaining notes are on the crystal's structure and ground state.", "Nearly all the compounds of Fr from which the hull is built are copies of like elements' compounds, so a missing competing phase is likelier than usual.", "In our tests on compounds of Rh, Ir, Pd, Pt or Au with oxygen or a halogen, the gap in r²SCAN was typically 30 to 50% narrower than HSE06's, which may itself be too wide.", "With spin–orbit coupling a gap in r²SCAN is usually too narrow, so it needn't be nearer the real one than the gap without."], "structure": {"cell": {"a": 8.075, "c": 6.746}, "sites": [["Fr", "2a", 0, 0, 0], ["Fr", "4h", 0.1779, 0.6779, 0.5], ["Pd", "2d", 0, 0.5, 0], ["F", "2b", 0, 0, 0.5], ["F", "8k", 0.3757, 0.8757, 0.2019]], "relaxed_in": "r²SCAN", "starting_structure": "a guess, made by putting other elements into another crystal's structure, with its cell estimated from like compounds, by learned potentials and a fit to DFT's volumes"}, "values": {"filled_shells": {"Pd 4d": {"electrons_per_atom": 8.4, "centre_eV": -1.07, "lower_mark_eV": -4.8, "upper_mark_eV": 0.0}, "F 2p": {"electrons_per_atom": 5.7, "centre_eV": -2.79, "lower_mark_eV": -5.1, "upper_mark_eV": -0.6}}, "shares_within_0.3_eV_of_the_valence_band_top_percent": {"Pd 4d": 73, "F 2p": 23, "the rest": 5}, "shares_within_0.3_eV_of_the_conduction_band_bottom_percent": {"Pd 4d": 60, "F 2p": 34, "the rest": 6}, "shares_of_the_highest_filled_state_percent": {"Pd 4d": 73, "F 2p": 25, "the rest": 2}, "shares_of_the_lowest_empty_state_percent": {"Pd 4d": 60, "F 2p": 33, "the rest": 7}}, "ground_state": {"method": "r²SCAN", "program": "our DFT code", "energy_above_hull_meV_per_atom": 0, "magnetic_order": "none"}, "run_times": {"this_property": ["Our DFT code, r²SCAN single point with density of states (18 atoms, 36 k-points, 441-point k-mesh for the density of states): 41 s on 16 vCPUs (Intel Xeon)."]}}